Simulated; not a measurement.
{"series": "Reactions of SnH(CH3)3 in the gas: exchange at Sn–CH3", "what_changes": "the other molecule", "about": "These values are gathered from the members' own records, and the series may have further members that aren't given here. A pair of members is compared in the methods that have both. The methods disagree on it if two put it in opposite orders, each by more than any stated margin, and it's otherwise too close to tell if one is within that margin. Signs are counted likewise. A percentage is null where the mean size is within the margin. Agreement between methods doesn't show that they're right.", "quantities": [{"quantity": "the reaction's enthalpy at 298 K, in kJ/mol", "methods_and_checks": ["Single points in def2-TZVPD in PySCF, on ωB97X-D3(BJ) structures (or in a few cases ωB97X-V's) that the learned potential OrbMol-v2 proposed, with harmonic thermal terms. Each is one reaction of free molecules in the gas, which was listed by rule, and the pair may react faster in another way. Against measurements on small molecules, ωB97M-V missed three of our five marks. Its reaction enthalpies are off by 7 kJ/mol on average (8%) in 27 cases with no transition metal, which passed, and by 20 (24%) in 14 with one, which missed. Its 16 rates of abstraction are off threefold on average, which passed. Its 12 other rates are off twentyfold, and their changes between like cases by 106%, which missed. The worst are its only two of transition metals: Ti(NMe2)4 with NH3 is ten million times too slow, for no known reason, and Fe(CO)4 with H2, which changes spin, 20,000 times too fast. Its 20 activation energies are off by 7 kJ/mol (42%), which missed. In that order CCSD(T), which lacks that Ti case, is off by 6%, 16%, elevenfold, eightfold and 21%. Four more cases have no calculated rate. Nearly all the rates are of silanes and germanes, and none is of Mo, W, Ru, Rh or Ir, nor of an exchange between centres, a silylation, an addition to an oxo or a transfer of O."], "members": [{"member": "SnH(CH3)3 + AlH3 → SnH2(CH3)2 + AlH2(CH3)", "ωB97M-V": -21.2, "PW6B95-D3(BJ)": -21.5, "PBE0-D3(BJ)": -21.8, "r²SCAN-D4": -24.0}, {"member": "SnH(CH3)3 + BH3 → SnH2(CH3)2 + BH2CH3", "ωB97M-V": -32.9, "PW6B95-D3(BJ)": -34.3, "PBE0-D3(BJ)": -36.0, "r²SCAN-D4": -36.6}, {"member": "SnH(CH3)3 + H2 → SnH2(CH3)2 + CH4", "ωB97M-V": -34.2, "PW6B95-D3(BJ)": -35.8, "PBE0-D3(BJ)": -35.2, "r²SCAN-D4": -33.4}, {"member": "SnH(CH3)3 + SiH4 → SnH2(CH3)2 + SiH3CH3", "ωB97M-V": -17.5, "PW6B95-D3(BJ)": -17.2, "PBE0-D3(BJ)": -18.3, "r²SCAN-D4": -18.5}], "agreement": {"margin": 4.0, "all methods": {"on_each_member's_sign": {"agree": 4, "disagree": 0}, "on_each_pair's_order": {"agree": 4, "disagree": 0, "too_close_to_tell": 2}}, "PW6B95-D3(BJ) against ωB97M-V": {"on_each_member's_sign": {"agree": 4, "disagree": 0}, "on_each_pair's_order": {"agree": 4, "disagree": 0, "too_close_to_tell": 2}, "mean_difference": -0.75, "mean_absolute_difference_as_percent_of_the_mean_size": 3.4, "mean_absolute_difference_in_changes_between_members_as_percent_of_their_mean_size": 11.0}, "PBE0-D3(BJ) against ωB97M-V": {"on_each_member's_sign": {"agree": 4, "disagree": 0}, "on_each_pair's_order": {"agree": 4, "disagree": 0, "too_close_to_tell": 2}, "mean_difference": -1.38, "mean_absolute_difference_as_percent_of_the_mean_size": 5.2, "mean_absolute_difference_in_changes_between_members_as_percent_of_their_mean_size": 12.5}, "r²SCAN-D4 against ωB97M-V": {"on_each_member's_sign": {"agree": 4, "disagree": 0}, "on_each_pair's_order": {"agree": 4, "disagree": 0, "too_close_to_tell": 2}, "mean_difference": -1.67, "mean_absolute_difference_as_percent_of_the_mean_size": 7.8, "mean_absolute_difference_in_changes_between_members_as_percent_of_their_mean_size": 24.8}}}, {"quantity": "the enthalpy of the fastest path's highest saddle over the free reactants at 298 K, in kJ/mol", "methods_and_checks": ["Single points in def2-TZVPD in PySCF, on ωB97X-D3(BJ) structures (or in a few cases ωB97X-V's) that the learned potential OrbMol-v2 proposed, with harmonic thermal terms. Each is one reaction of free molecules in the gas, which was listed by rule, and the pair may react faster in another way. Against measurements on small molecules, ωB97M-V missed three of our five marks. Its reaction enthalpies are off by 7 kJ/mol on average (8%) in 27 cases with no transition metal, which passed, and by 20 (24%) in 14 with one, which missed. Its 16 rates of abstraction are off threefold on average, which passed. Its 12 other rates are off twentyfold, and their changes between like cases by 106%, which missed. The worst are its only two of transition metals: Ti(NMe2)4 with NH3 is ten million times too slow, for no known reason, and Fe(CO)4 with H2, which changes spin, 20,000 times too fast. Its 20 activation energies are off by 7 kJ/mol (42%), which missed. In that order CCSD(T), which lacks that Ti case, is off by 6%, 16%, elevenfold, eightfold and 21%. Four more cases have no calculated rate. Nearly all the rates are of silanes and germanes, and none is of Mo, W, Ru, Rh or Ir, nor of an exchange between centres, a silylation, an addition to an oxo or a transfer of O."], "members": [{"member": "SnH(CH3)3 + AlH3 → SnH2(CH3)2 + AlH2(CH3)", "ωB97M-V": 25.6, "PW6B95-D3(BJ)": 14.4, "PBE0-D3(BJ)": 11.3, "r²SCAN-D4": 6.6}, {"member": "SnH(CH3)3 + BH3 → SnH2(CH3)2 + BH2CH3", "ωB97M-V": 22.1, "PW6B95-D3(BJ)": 15.9, "PBE0-D3(BJ)": 10.2, "r²SCAN-D4": 11.1}, {"member": "SnH(CH3)3 + H2 → SnH2(CH3)2 + CH4", "ωB97M-V": 271.9, "PW6B95-D3(BJ)": 266.3, "PBE0-D3(BJ)": 253.3, "r²SCAN-D4": 251.0}, {"member": "SnH(CH3)3 + SiH4 → SnH2(CH3)2 + SiH3CH3", "ωB97M-V": 255.6, "PW6B95-D3(BJ)": 244.8, "PBE0-D3(BJ)": 241.4, "r²SCAN-D4": 242.7}], "agreement": {"margin": 4.0, "all methods": {"on_each_member's_sign": {"agree": 4, "disagree": 0}, "on_each_pair's_order": {"agree": 5, "disagree": 0, "too_close_to_tell": 1}}, "PW6B95-D3(BJ) against ωB97M-V": {"on_each_member's_sign": {"agree": 4, "disagree": 0}, "on_each_pair's_order": {"agree": 5, "disagree": 0, "too_close_to_tell": 1}, "mean_difference": -8.45, "mean_absolute_difference_as_percent_of_the_mean_size": 5.9, "mean_absolute_difference_in_changes_between_members_as_percent_of_their_mean_size": 2.2}, "PBE0-D3(BJ) against ωB97M-V": {"on_each_member's_sign": {"agree": 4, "disagree": 0}, "on_each_pair's_order": {"agree": 5, "disagree": 0, "too_close_to_tell": 1}, "mean_difference": -14.7, "mean_absolute_difference_as_percent_of_the_mean_size": 10.3, "mean_absolute_difference_in_changes_between_members_as_percent_of_their_mean_size": 2.1}, "r²SCAN-D4 against ωB97M-V": {"on_each_member's_sign": {"agree": 4, "disagree": 0}, "on_each_pair's_order": {"agree": 5, "disagree": 0, "too_close_to_tell": 1}, "mean_difference": -15.9, "mean_absolute_difference_as_percent_of_the_mean_size": 11.1, "mean_absolute_difference_in_changes_between_members_as_percent_of_their_mean_size": 3.7}}}]}